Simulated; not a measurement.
{"formula": "Sc3Al5", "space_group": "Pnma", "property": "Bader charges", "method": {"name": "r²SCAN, with Bader's analysis of the density", "program": "our DFT code", "known_error": "In our tests on over 100 crystals, our DFT code's and VASP's mean charges of an element differed by 0.01 e in the median, and by about 0.3 e at most, in perchlorates, where our DFT code's match a calculation with all the electrons."}, "notes": ["Sites are numbered by element in the order of the structure's list, and are given only where an element's atoms differ by 0.05 e or more.", "A Bader charge is not an oxidation state: in a salt it's usually smaller, and in an alloy it also counts how the atoms share the space.", "Our own script averages the atoms' charges, and gives any maximum of the density on a bond between two like atoms of a non-metal or metalloid to those atoms.", "Electrons between the atoms, as in an electride, count as an atom's unless the density has a maximum there."], "values": {"mean_charges_e": {"Sc": 1.35, "Al": -0.81}, "charges_of_unlike_sites_e": {"Sc1": 1.31, "Sc2": 1.38, "Al1": -1.09, "Al2": -0.66, "Al3": -0.75, "Al4": -0.78}, "mean_basin_volumes_Å3": {"Sc": 12.4, "Al": 22.4}}, "structure": {"cell": {"a": 10.962, "b": 9.379, "c": 5.815}, "sites": [["Sc", "4c", 0.0497, 0.25, 0.1482], ["Sc", "8d", 0.1408, 0.5097, 0.6149], ["Al", "4c", 0.0072, 0.25, 0.6257], ["Al", "4c", 0.2505, 0.25, 0.8537], ["Al", "4c", 0.2762, 0.25, 0.3873], ["Al", "8d", 0.0989, 0.5481, 0.1237]], "relaxed_in": "r²SCAN", "starting_structure": "a guess, made by putting other elements into another crystal's structure, and relaxing or resizing it with learned potentials"}, "ground_state": {"method": "r²SCAN", "program": "our DFT code", "energy_above_hull_meV_per_atom": 50, "magnetic_order": "none"}, "run_times": {"this_property": ["Our DFT code, r²SCAN single point with Bader charges (32 atoms, 168 k-points): 29 s on 16 vCPUs (Intel Xeon)."]}}